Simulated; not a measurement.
{"formula": "Y4Ir3Au", "space_group": "P4/mmm", "property": "magnetic ground state among collinear orders", "method": {"name": "r²SCAN", "program": "dft", "known_error": "On metals with no moment on V to Ni or in an f shell in our tests, it told rightly whether a magnet has a net moment or is an antiferromagnet in 4 of 7, gave moments to 7 of 18 that have no magnetic order, and made weak magnets' moments several times too large. Its competing phases and elements may have used any of our builds. Put on one zero, their energies agreed within 0.13 meV per atom in nine of ten, but about one magnetic run in fifty ended in another state."}, "notes": ["The moments are spins alone, and a site's is that within a sphere whose radius is about 0.4 of its atom's shortest bond.", "A label such as Ir1 counts that element's sites, in the structure's order.", "The values leave out spin–orbit coupling."], "caution": "Some of these results are doubtful; see the notes after them.", "structure": {"cell": {"a": 3.411, "c": 14.247}, "sites": [["Y", "2g", 0, 0, 0.1206], ["Y", "2g", 0, 0, 0.3622], ["Ir", "1c", 0.5, 0.5, 0], ["Ir", "2h", 0.5, 0.5, 0.2443], ["Au", "1d", 0.5, 0.5, 0.5]], "relaxed_in": "r²SCAN", "starting_structure": "a guess, made by putting other elements into another crystal's structure, and relaxing or resizing it with learned potentials"}, "values": {"magnetic_order": "antiferromagnetic", "kind_of_order_is_decided_in_this_method": true, "net_moment_μB_per_formula_unit": 0.0, "site_moments_μB": {"Ir1": [0.2, -0.2], "Ir2": [0.21, -0.21]}, "list_of_orders": [{"order": "spins opposed in all of the Ir1–Ir2 pairs at 3.48 Å and none of the Ir2–Ir2 pairs at 7.27 Å", "energy_meV_per_magnetic_atom": -1.6}, {"order": "the ground state's order (spins opposed in all of the Ir1–Ir2 pairs at 3.48 Å and all of the Ir2–Ir2 pairs at 7.27 Å)", "energy_meV_per_magnetic_atom": -1.3}, {"order": "spins opposed in none of the Ir1–Ir2 pairs at 3.48 Å and all of the Ir2–Ir2 pairs at 7.27 Å", "energy_meV_per_magnetic_atom": -0.8}, {"order": "parallel spins", "energy_meV_per_magnetic_atom": 0}]}, "ground_state": {"method": "r²SCAN", "program": "dft", "energy_above_hull_meV_per_atom": 0}, "notes_on_the_results": {"notes": ["By their coarse meshes of k-points, the list's energies can be several meV off.", "Spins are parallel out to 3.41 Å, and opposed in all of the Ir1–Ir2 pairs at 3.48 Å and in none of the Ir1–Ir1 pairs at 4.82 Å. The spins form alternating (001) layers, 3.5 to 7.3 Å apart. DFT often gives a metal weak moments that the real one lacks, so this one's may not be real.", "This is the lowest state found from 15 collinear starts. The list's distances and energies, per Ir, are from rougher runs with fewer k-points, on the structure relaxed from parallel spins. With the two compared states relaxed and with the full k-points, this state lies 0.7 meV per Ir below the state that parallel spins led to. The order that is lowest in the list ends 0.7 meV per Ir above this one. The list leaves out further states, from −0.7 up."]}}